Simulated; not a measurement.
{"title": "Ordered monolayers of R–CH=CH₂ (R = benzyl) on Ge(100)-(2×1), with one H on each dimer atom", "method": "Plane-wave PAW DFT in VASP 6.6.1, at 0 K with no vibrations. rev-vdW-DF2 relaxed the structures, and r²SCAN+rVV10, optB88-vdW and BEEF-vdW are single points on those. The three vdW-DFs use VASP's recommended PAW datasets at 500 eV, and r²SCAN+rVV10 harder ones at 600 eV. The single points have real-space projectors, a dipole correction and on a metal a finer mesh of k-points than the relaxations. Smearing is Gaussian, of 0.15 eV on a metal and otherwise 0.03, and energies are extrapolated to none. At each density, rigid molecules with extended chains were packed from random starts, the learned potential PET-MAD-S with D3 relaxed and varied the best of those, and DFT relaxed the lowest few. The free molecule is the lowest of up to four conformers, with its chain extended.", "known_errors": "This kind of calculation missed our marks against measured monolayers, each of which was compared at its measured density, or else at the one with the lowest energy per molecule. For 33 layers the change of work function was off by 0.5 to 0.6 eV (69 to 87%, by the functional), mostly too negative, which is about as poor as guessing one value. Only 8 of those were measured from a clean face, and there rev-vdW-DF2 was off by 0.4 eV (56%). The tilts of 22 were off by 23° (109%), mostly too large. The thicknesses of 13 were off by 18%, and the densities of 18 by 19%, both mostly too small. The energies are unchecked. A second, harder search of 55 random layers found a packing over 0.1 eV lower for 3 of them, by up to 0.3 eV (16%). It moved their changes of work function, which depend strongly on the packing, by about 0.14 eV (12%) on average, and by up to 1.6 eV. Finer k-points moved 16 layers' energies by at most 0.02 eV (0.3% on average). The layer is a perfect crystal with at most three molecules in its cell, on a flat face. So small a cell can space the heads unevenly, which overstates a layer's crowding. A real layer has disordered chains, domains and pinholes, and may rebuild the face, as thiolates do on Cu, Ag and Au by binding adatoms. The search started from the stated form of the head, with acidic protons free to move, so another form may be lower. No barrier to forming the layer, or to its falling apart, was calculated. The energies leave out the entropy that a gas loses on binding, and any solvent, so they don't by themselves say which density forms. ", "face": {"name": "Ge(100)-(2×1), with one H on each dimer atom", "made": "The slab was cut from the bulk crystal, with 7 atomic layers and an H-capped back. The lowest 2 layers and their H are held. It keeps the lattice constants of r²SCAN+rVV10, and was relaxed again in each layer's own cell."}, "molecule": {"formula": "C₉H₁₀", "smiles": "C=CCc1ccccc1", "R": "benzyl"}, "equation": "Ge–H* + R–CH=CH₂ → Ge–CH₂CH₂R*", "notation": "* marks what is on the face, and a negative energy is downhill from the clean face and the gas. A tilt is from the face's normal, and the thickness runs from the clean face's highest atom to each molecule's highest, both other than H, and is averaged over the cell's molecules. The change of work function is that of the vacuum level over the face, against that under the slab. It leaves out band bending.", "layers": [{"molecules_per_nm²": 3.13, "area_per_molecule_Å²": 32.0, "molecules_in_the_cell": 2, "k_points": "2×3", "energy_of_the_equation_per_molecule_eV": {"rev-vdW-DF2": -1.71, "r²SCAN+rVV10": -1.85, "optB88-vdW": -1.9, "BEEF-vdW": -1.37}, "energy_per_area_in_rev-vdW-DF2_eV_per_nm²": -5.3, "change_of_work_function_eV": {"rev-vdW-DF2": -0.66, "r²SCAN+rVV10": -0.65, "optB88-vdW": -0.67, "BEEF-vdW": -0.67}, "tilt_of_each_tail_degrees": [71, 71], "thickness_Å": 6.0, "each_molecule's_bonds_to_the_face_Å": ["C–Ge 2.00", "C–Ge 2.00"], "packings_relaxed_with_the_potential": 80, "DFT's_other_packings_above_it_eV_per_molecule": [0.0, 0.06]}], "structure_of_one_layer": {"molecules_per_nm²": 3.13, "cell_Å": [[8.485, -2.828, 0.0], [5.657, 5.657, 0.0], [0.0, 0.0, 36.0]], "atoms_Å": ["Ge 2.83 0.00 1.94 held", "H 7.64 4.81 1.01 held", "H 3.68 0.85 1.01 held", "Ge 8.49 0.00 1.94 held", "H 7.64 -0.85 1.00 held", "H 9.33 0.85 1.00 held", "Ge 4.24 -1.41 3.35 held", "Ge 4.24 4.24 3.35 held", "Ge 8.50 2.81 4.79", "Ge 11.29 0.02 4.78", "Ge 9.90 1.41 6.29", "Ge 4.24 1.42 6.15", "Ge 11.32 2.81 7.77", "Ge 2.82 0.01 7.54", "Ge 4.33 4.18 9.14", "Ge 6.99 1.47 9.08", "Ge 6.20 5.14 10.42", "Ge 5.12 0.51 10.34", "H 5.49 0.15 11.81", "Ge 5.66 2.83 1.94 held", "H 4.81 1.98 1.01 held", "H 6.51 3.68 1.01 held", "Ge 11.31 2.83 1.94 held", "H 10.47 1.98 1.00 held", "H 6.50 -1.98 1.00 held", "Ge 7.07 1.41 3.35 held", "Ge 1.41 1.41 3.35 held", "Ge 5.68 -0.02 4.79", "Ge 8.47 -2.81 4.78", "Ge 7.07 -1.42 6.30", "Ge 7.07 4.25 6.15", "Ge 8.50 -0.01 7.77", "Ge 5.65 2.84 7.54", "Ge 1.50 1.35 9.13", "Ge 4.16 -1.36 9.08", "Ge 3.37 2.31 10.42", "Ge 7.95 3.34 10.34", "H 8.32 2.98 11.81", "C 3.07 2.69 12.36", "C 2.43 4.04 12.68", "C 2.33 4.25 14.20", "C 1.68 5.53 14.66", "C 1.16 5.62 15.97", "C 0.55 6.78 16.43", "C 0.44 7.90 15.59", "C 0.96 7.83 14.30", "C 1.57 6.66 13.84", "H 2.45 1.86 12.76", "H 4.06 2.59 12.84", "H 3.03 4.84 12.23", "H 1.43 4.11 12.23", "H 1.77 3.40 14.64", "H 3.35 4.17 14.63", "H 1.22 4.74 16.62", "H 0.15 6.82 17.44", "H -0.03 8.81 15.95", "H 0.91 8.70 13.64", "H 1.96 6.63 12.82", "C 5.90 5.52 12.36", "C 5.26 6.87 12.69", "C 5.16 7.07 14.20", "C 4.51 8.36 14.67", "C 4.39 9.48 13.84", "C 3.78 10.65 14.30", "C 3.27 10.72 15.60", "C 3.39 9.61 16.43", "C 4.00 8.44 15.97", "H 5.28 4.69 12.76", "H 6.89 5.42 12.84", "H 5.86 7.67 12.23", "H 4.26 6.94 12.23", "H 4.60 6.22 14.64", "H 6.18 7.00 14.63", "H 4.78 9.46 12.82", "H 3.72 11.52 13.64", "H 2.79 11.63 15.96", "H 2.99 9.64 17.45", "H 4.06 7.57 16.63"]}, "run_times": ["rev-vdW-DF2 relaxation of a molecule in VASP, with the learned potential PET-MAD-S choosing the steps, 2 runs (19 atoms): 287 to 313 s each on 32 vCPUs (AMD EPYC).", "single points of a molecule in VASP, in rev-vdW-DF2, optB88-vdW, BEEF-vdW (19 atoms): 313 s on 32 vCPUs (AMD EPYC).", "single points of a molecule in VASP, in r²SCAN+rVV10 (19 atoms): 223 s on 32 vCPUs (AMD EPYC).", "search over packings with the learned potential PET-MAD-S and D3 (78 atoms): 503 s on 32 vCPUs (AMD EPYC).", "rev-vdW-DF2 relaxation in VASP, with the learned potential PET-MAD-S choosing the steps, 3 runs (78 atoms): 509 to 1,208 s each on 32 vCPUs (AMD EPYC, Intel Xeon).", "rev-vdW-DF2 relaxation in VASP, with the learned potential PET-MAD-S choosing the steps, 3 runs (40 atoms): 499 to 1,615 s each on 16 vCPUs (AMD EPYC).", "single points in VASP, in rev-vdW-DF2, optB88-vdW, BEEF-vdW (78 atoms): 1,161 s on 32 vCPUs (AMD EPYC).", "single points in VASP, in r²SCAN+rVV10, 2 runs (40 to 78 atoms): 632 to 934 s each on 32 vCPUs (AMD EPYC).", "single points in VASP, in rev-vdW-DF2, with spin (78 atoms): 424 s on 32 vCPUs (AMD EPYC).", "single points in VASP, in rev-vdW-DF2, optB88-vdW, BEEF-vdW (40 atoms): 1,320 s on 16 vCPUs (AMD EPYC)."]}